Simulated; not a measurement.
{"film": "amorphous Ga–Zn oxide (Ga:Zn = 2:1)", "defect": "one H in an oxygen vacancy", "series": "Single H atoms in oxygen vacancies in amorphous Ga–Zn oxide (Ga:Zn = 2:1), from site to site", "method": "Plane-wave PAW DFT in our DFT code, at the one k-point (¼, ¼, ¼) and at the film's own fixed lattice. r²SCAN found the structures, with the middle of a smooth cutoff at 330 eV in the searches and then at 540 eV. HSE06, DD-PBE0 and HISS are single points at those structures, at 510 eV. DD-PBE0 has 1/ε∞ = 0.313 of exact exchange, by the film's calculated ε∞, and HISS is a double range-separated hybrid. An even number of electrons was relaxed without spin, and then tested for a lower magnetic state in r²SCAN, but in the hybrids only at saddles with a narrow gap. \"HSE06, relaxed\" is no single point, but has each structure converged again in HSE06. At each charge DFT relaxed starting structures about the site, and for a full shell that stayed there a learned potential proposed more. The lowest form at the site was taken, which needn't be the lowest in the cell. Where hops were searched, it then settled, step by step, into any lower minimum that it reaches with its electrons kept, either over less than 0.2 eV or, if that minimum is no hop away, by a way no higher than its lowest hop. Values are for the settled form unless they say otherwise. Only forms with the H on metal were searched, and a hydroxyl beside trapped electrons may lie lower. Further electrons count as the defect's if a metal within 4.2 Å of the H has a good share of them, so their trap may be a new bond beside it. Some starts at −1 moved metals or an O by 1 to 3 Å to make room for one, and how fast such a form arises is unknown. The learned potential followed up only the first round of those starts, and only where that gave a new or lower form. A hop moves an O or H by over 1.5 Å to another site, or changes what an H is bonded to. It keeps any trapped electrons at every minimum and saddle on its way, and in r²SCAN has a barrier back of at least 0.15 eV. Its barrier is r²SCAN's highest saddle over the start, with no zero-point energy or correction for images. Where it has several, those within 0.1 eV of that one were tested too, and some lower ones, as where its prefactor is large. Its rate adds the waiting time over any of them that lengthens the wait by a quarter or more in some method. An untested one may still be the slowest. A rate is along that one way, and counts no time in any minimum but the start. A hop's end may fall further. A single hop may be undone, so these aren't the activation energies of diffusion. Climbing-image nudged elastic bands (NEBs) ran towards the likeliest neighbouring minima. A saddle was sought at each hump, and any that converged was relaxed down both sides, until saddles, or NEBs with no hump, joined the two ends, or a few rounds had run. The lowest hops found are given, with each sort of end in turn. Rates are from harmonic transition-state theory with quantum modes and no thermal expansion, times Skodje and Truhlar's tunnelling factor for a parabolic barrier. A prefactor is one saddle's rate divided by exp(−barrier/kT), so it includes the zero-point energy, which the barrier leaves out. Every method's rate has r²SCAN's prefactor, in which any other mode within 15 cm⁻¹ of zero counts as 15. The modes are the whole cell's, at the lower cutoff. Structures and charges are r²SCAN's. In, Ga and Zn count as bonded to O within 2.65, 2.35 and 2.5 Å, and to H within 2.45, 2.2 and 2.25. A bond to O is broken or made if it passes that by 0.15 Å on both sides. Coordinates are in Å from the O, the vacant site, the H or the middle of two H.", "film's_making": "The film is modelled by 8 cubic, periodic and stoichiometric cells of 168 atoms, with no surface and no hydrogen of their own. A learned potential cooled each from a melt, at 10 K/ps from 1,900 to 700 K, at no pressure. r²SCAN relaxed the cells to zero pressure, though a cube keeps a shear stress of about 1 GPa, and aged them: it put a vacancy (neutral, and +2) or a proton at each O, or a hydride beside each metal atom, relaxed, undid that and relaxed again, and kept any form that was over 0.04 eV lower with no O–O or metal–metal bond. A wider search can still find lower ones. A sputtered or ALD film isn't made so, and its structure may differ.", "known_errors": "At 34 sites r²SCAN's search was repeated with twice the effort and another seed. Of their 50 lowest barriers, 37 stayed within 0.05 eV. The rest moved by a median of 24%, and three several-fold, mostly as the defect began in another form. At the full cutoff and with opposite finite differences, 12 hops' r²SCAN prefactors moved by 0.08 of a decade (root mean square; 20%), but the harmonic approximation itself wasn't tested. Converged again in cells eight times as large, in r²SCAN at the lower cutoff, 61 barriers moved by 0.10 eV (root mean square; 12% of their mean), and most where the defect rearranges the film widely. Nine more had saddles whose filled level lay over r²SCAN's conduction edge or within 0.3 eV of it, and at least four of those ionised. Even with their electrons kept at the defect, the nine fell by 25% on average (17% in HSE06 at those structures), and two by over 75%. At the same structures, 31 r²SCAN barriers differed in VASP by 0.05 eV (root mean square; 6%). Against the RPA at the same structures, 36 barriers of defects with H were on average 12% lower in r²SCAN, and 7 to 8% in HSE06 and DD-PBE0, while HISS's scattered by 12%. For 24 of bare vacancies, the root mean square difference was 5% in HSE06 and DD-PBE0, 10% in r²SCAN and 14% in HISS.", "lab_check": "We found no measured barrier or rate that is known to be this defect's, so these values are unchecked. Models of films' anneals and transistors' drift that were built on like calculations have missed their tests against measurements.", "cell": {"atoms": "Ga48 Zn24 O96", "side_Å": 12.84, "film's_density_g/cm³": 5.08}, "site": "cell 6, site 112 (Ga3), an O that was chosen at random, apart from its cell's others", "charges": [{"charge": "+1", "start": {"vacant_O_site_in_the_perfect_film": {"its_metals_(and_how_many_O_each_has)": "Ga at 1.85 Å (4 O), Ga at 1.90 Å (5 O), Ga at 1.90 Å (4 O)", "Bader_charge_e": -1.32, "electron's_potential_energy_over_the_mean_at_O_eV": -0.21}, "hydrogen_is": "H on metal", "hydrogen": [{"nearest_O_Å": 2.658, "its_metals": "Ga at 1.56 Å (3 O)", "Bader_charge_e": -0.38}]}, "search": "36 relaxations at neighbouring places, 34 NEBs and 37 saddles", "hops": [{"hop": "from H on metal to a hydroxyl", "saddles_on_the_way": 2, "H_moves_Å": [1.73], "film's_change": {"furthest_move": "Ga by 1.45 Å", "move_over_0.5_Å": "4 Ga, 1 Zn and 4 O", "bonds_broken": "5 Ga–O and 2 Zn–O", "bonds_made": "2 Ga–O and 1 Zn–O"}, "saddle": {"its_unstable_mode_moves_most": "H", "hydrogen": [{"nearest_O_Å": 1.425, "next_O_Å": 2.48, "between_those_O_Å": 2.71, "nearest_O's_metals": "Ga at 1.82 Å (4 O), Zn at 1.94 Å (4 O), Ga at 2.11 Å (5 O)", "its_metals": "Ga at 1.82 Å (3 O), Ga at 1.93 Å (3 O)", "Bader_charge_e": -0.08}], "atoms_within_3.5_Å_of_the_moving_H_xyz": "H 0.00 0.00 0.00; O -0.03 -1.42 0.14; Ga -1.49 0.97 -0.39; Ga 0.94 1.31 1.07; O 0.99 -0.09 2.27; Zn -0.43 -1.49 2.04; O -2.32 -0.59 -1.02; Ga 1.27 -2.34 -0.73; Ga -1.56 -2.28 -1.04; O -2.43 1.69 1.01; O 2.41 2.11 0.29; O -0.25 0.02 -3.22; O 0.19 2.56 2.23; O 0.02 -2.75 -2.05; O -2.09 1.94 -1.94", "imaginary_wavenumber_cm⁻¹": 1177}, "end": {"hydrogen_is": "a hydroxyl", "hydrogen": [{"nearest_O_Å": 0.975, "next_O_Å": 2.5, "between_those_O_Å": 2.74, "nearest_O's_metals": "Ga at 1.90 Å (5 O), Zn at 1.97 Å (4 O), Ga at 2.22 Å (5 O)", "Bader_charge_e": 0.56}], "trapped_electrons": {"of_the_highest_filled_level": "Ga with 3 O has 18% (and gains 0.70 e), Ga with 3 O has 15% (and gains 0.51 e)", "closest_of_those_metals": "Ga–Ga at 2.51 Å, against 3.31 in the perfect film"}}, "end_over_the_start_eV": {"r²SCAN": 0.21, "HSE06": 0.15, "DD-PBE0": 0.2, "HISS": 0.24, "HSE06, relaxed": 0.14}, "barrier_eV": {"r²SCAN": 1.12, "HSE06": 1.16, "DD-PBE0": 1.24, "HISS": 1.34, "HSE06, relaxed": 1.16}, "barrier's_range_across_methods": {"eV": 0.22, "percent_of_their_mean": 18}, "zero-point_change_eV": -0.06, "rates": {"100 °C": {"prefactor_THz": 420.0, "log10_of_the_rate_per_second": {"r²SCAN": -0.5, "HSE06": -1.0, "DD-PBE0": -2.1, "HISS": -3.5, "HSE06, relaxed": -1.0}, "range_in_decades": 3.0, "H's_rate_over_D's": 3.3}, "250 °C": {"prefactor_THz": 160.0, "log10_of_the_rate_per_second": {"r²SCAN": 3.4, "HSE06": 3.1, "DD-PBE0": 2.3, "HISS": 1.3, "HSE06, relaxed": 3.1}, "range_in_decades": 2.1, "H's_rate_over_D's": 2.1}, "400 °C": {"prefactor_THz": 110.0, "log10_of_the_rate_per_second": {"r²SCAN": 5.7, "HSE06": 5.4, "DD-PBE0": 4.8, "HISS": 4.0, "HSE06, relaxed": 5.4}, "range_in_decades": 1.7, "H's_rate_over_D's": 1.8}}}, {"hop": "from H on metal to a hydroxyl", "saddles_on_the_way": 2, "H_moves_Å": [2.77], "film's_change": {"furthest_move": "Ga by 1.68 Å", "move_over_0.5_Å": "6 Ga and 4 O", "bonds_broken": "6 Ga–O", "bonds_made": "4 Ga–O"}, "saddle": {"its_unstable_mode_moves_most": "H", "hydrogen": [{"nearest_O_Å": 1.434, "next_O_Å": 2.54, "between_those_O_Å": 2.89, "nearest_O's_metals": "Zn at 1.92 Å (4 O), Ga at 1.92 Å (4 O), Zn at 2.06 Å (4 O)", "its_metals": "Ga at 1.82 Å (3 O), Ga at 1.99 Å (4 O)", "Bader_charge_e": -0.03}], "atoms_within_3.5_Å_of_the_moving_H_xyz": "H 0.00 0.00 0.00; O -0.29 -0.47 -1.33; Ga -1.24 0.34 1.29; Ga 1.35 1.29 0.70; O 1.06 2.08 -1.02; O -2.17 1.38 -0.17; Ga 0.45 0.98 -2.35; Zn -2.33 -0.48 -1.03; O -2.34 -1.12 0.78; O 2.72 0.13 0.01; O -0.16 -1.96 2.01; Zn 0.12 -2.27 -1.83; O 0.02 -3.28 -0.18; Ga 1.19 -2.86 1.23; Ga -1.58 -2.81 0.83; O 0.65 3.03 1.44", "imaginary_wavenumber_cm⁻¹": 1214}, "end": {"hydrogen_is": "a hydroxyl", "hydrogen": [{"nearest_O_Å": 0.964, "next_O_Å": 2.48, "between_those_O_Å": 3.17, "nearest_O's_metals": "Zn at 1.89 Å (4 O), Zn at 2.02 Å (4 O)", "Bader_charge_e": 0.54}], "trapped_electrons": {"of_the_highest_filled_level": "Ga with 3 O has 18% (and gains 0.68 e), Ga with 3 O has 16% (and gains 0.56 e)", "closest_of_those_metals": "Ga–Ga at 2.51 Å, against 3.38 in the perfect film"}}, "end_over_the_start_eV": {"r²SCAN": -0.05, "HSE06": -0.16, "DD-PBE0": -0.11, "HISS": -0.02, "HSE06, relaxed": -0.17}, "barrier_eV": {"r²SCAN": 1.34, "HSE06": 1.37, "DD-PBE0": 1.49, "HISS": 1.71, "HSE06, relaxed": 1.37}, "barrier's_range_across_methods": {"eV": 0.37, "percent_of_their_mean": 25}, "zero-point_change_eV": -0.08, "rates": {"100 °C": {"prefactor_THz": 2000.0, "log10_of_the_rate_per_second": {"r²SCAN": -2.7, "HSE06": -3.2, "DD-PBE0": -4.9, "HISS": -7.7, "HSE06, relaxed": -3.2}, "range_in_decades": 5.0, "H's_rate_over_D's": 3.5}, "250 °C": {"prefactor_THz": 690.0, "log10_of_the_rate_per_second": {"r²SCAN": 2.0, "HSE06": 1.6, "DD-PBE0": 0.4, "HISS": -1.6, "HSE06, relaxed": 1.6}, "range_in_decades": 3.6, "H's_rate_over_D's": 2.1}, "400 °C": {"prefactor_THz": 450.0, "log10_of_the_rate_per_second": {"r²SCAN": 4.6, "HSE06": 4.4, "DD-PBE0": 3.5, "HISS": 1.9, "HSE06, relaxed": 4.4}, "range_in_decades": 2.8, "H's_rate_over_D's": 1.8}}}, {"hop": "H moves among the metals", "saddles_on_the_way": 3, "H_moves_Å": [2.81], "film's_change": {"furthest_move": "O by 1.84 Å", "move_over_0.5_Å": "4 O, 2 Ga and 1 Zn", "bonds_broken": "2 Ga–O and 3 Zn–O", "bonds_made": "4 Ga–O and 2 Zn–O"}, "saddle": {"its_unstable_mode_moves_most": "Ga", "hydrogen": [{"nearest_O_Å": 2.508, "its_metals": "Zn at 1.75 Å (3 O), Ga at 2.08 Å (3 O), Zn at 2.16 Å (4 O)", "Bader_charge_e": -0.45}], "atoms_within_3.5_Å_of_the_moving_H_xyz": "H 0.00 0.00 0.00; Zn -1.61 0.30 -0.61; Ga 0.94 -1.39 1.24; Zn 0.03 -1.47 -1.58; O -0.06 -2.50 0.13; O 0.12 0.15 -2.66; O -0.39 -1.22 2.40; O -2.67 -0.62 0.97; Ga -1.69 -2.16 1.21; O -2.32 2.01 0.17; O 1.22 2.89 -0.83; Ga 0.86 1.97 -2.45; O 3.13 1.08 0.47; O 2.70 -1.61 1.31; O -2.78 -0.29 -1.97; Ga -2.79 0.97 1.79", "imaginary_wavenumber_cm⁻¹": 141}, "end": {"hydrogen_is": "H on metal", "hydrogen": [{"nearest_O_Å": 2.559, "its_metals": "Zn at 1.60 Å (3 O), Zn at 1.78 Å (4 O)", "Bader_charge_e": -0.39}]}, "end_over_the_start_eV": {"r²SCAN": 1.0, "HSE06": 1.1, "DD-PBE0": 1.15, "HISS": 1.31, "HSE06, relaxed": 1.09}, "barrier_eV": {"r²SCAN": 1.82, "HSE06": 1.91, "DD-PBE0": 1.99, "HISS": 2.13, "HSE06, relaxed": 1.91}, "barrier's_range_across_methods": {"eV": 0.31, "percent_of_their_mean": 16}, "zero-point_change_eV": -0.08, "rates": {"100 °C": {"prefactor_THz": 120.0, "log10_of_the_rate_per_second": {"r²SCAN": -10.5, "HSE06": -11.8, "DD-PBE0": -12.7, "HISS": -14.7, "HSE06, relaxed": -11.7}, "range_in_decades": 4.2, "H's_rate_over_D's": 1.5}, "250 °C": {"prefactor_THz": 74.0, "log10_of_the_rate_per_second": {"r²SCAN": -3.6, "HSE06": -4.6, "DD-PBE0": -5.3, "HISS": -6.6, "HSE06, relaxed": -4.5}, "range_in_decades": 3.0, "H's_rate_over_D's": 1.3}, "400 °C": {"prefactor_THz": 59.0, "log10_of_the_rate_per_second": {"r²SCAN": 0.2, "HSE06": -0.6, "DD-PBE0": -1.1, "HISS": -2.2, "HSE06, relaxed": -0.5}, "range_in_decades": 2.3, "H's_rate_over_D's": 1.2}}}]}], "note_on_the_runs": "A run of rough relaxations has up to four, with the time of all and the steps of the longest.", "run_times": ["rough r²SCAN relaxations of a search, in our DFT code, 9 runs (168 atoms): 774 to 1,385 s each on 4 vCPUs (AMD EPYC, Intel Xeon).", "rough r²SCAN bands, with their saddles and descents, in our DFT code, 34 runs (168 atoms): 281 to 3,202 s each on 4 vCPUs (AMD EPYC, Intel Xeon).", "r²SCAN saddle search and single point, in our DFT code, 3 runs (168 atoms): 191 to 394 s each on 8 vCPUs (AMD EPYC, Intel Xeon).", "single points in HSE06, DD-PBE0, HISS, with the search for lower states, in our DFT code, 6 runs (168 atoms): 39 to 66 s each on one H100.", "HSE06 saddle search and single point, in our DFT code, 3 runs (168 atoms): 24 to 35 s each on one H100.", "r²SCAN relaxation and single point, in our DFT code, 3 runs (168 atoms): 178 to 366 s each on 8 vCPUs (AMD EPYC, Intel Xeon).", "HSE06 relaxation and single point, in our DFT code, 3 runs (168 atoms): 23 to 39 s each on one H100.", "the whole cell's rough r²SCAN force constants, by finite differences, in our DFT code, 4 runs (168 atoms): 180 to 211 s each on one H100."]}